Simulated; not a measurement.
{"formula": "LiCmMo2O8", "space_group": "I-4", "property": "effective masses", "method": {"name": "r²SCAN without spin–orbit coupling or phonons, as the bare bands' conductivity masses, averaged over each edge's carriers at 300 K", "program": "The DFT code and BoltzTraP2 26.3.1"}, "notes": ["A carrier's mass is the harmonic mean over directions.", "The distance to the next band is the least at one k-point, among the states within 0.1 eV of the edge.", "The masses are averaged over magnetic domains.", "The moments are held in their order, which a real crystal may have lost at 300 K. Another order, even of nearly the same energy, can halve or double a heavy mass.", "In reality an actinide's 5f bands are much changed by spin–orbit coupling and by correlation, which are left out, so the figures for any edge that is made of them are only a rough guide.", "The remaining notes are on the crystal's structure and ground state.", "Nearly all the compounds of Cm from which the hull is built are copies of like elements' compounds, so a missing competing phase is likelier than usual.", "In a wide-gap oxide of Ti, V, Nb, Ta, Mo or W, the gap in r²SCAN is typically 0 to 15% below the measured edge of absorption, by our tests.", "With spin–orbit coupling a gap in r²SCAN is usually too narrow, so it needn't be nearer the real one than the gap without.", "r²SCAN can choose the wrong magnetic order, or give one to a crystal that really has none."], "caution": "Some of these results are doubtful; see the notes after them.", "structure": {"cell": {"a": 5.219, "c": 11.263}, "sites": [["Li", "2a", 0, 0, 0], ["Cm", "2c", 0, 0.5, 0.25], ["Mo", "2b", 0, 0, 0.5], ["Mo", "2d", 0, 0.5, 0.75], ["O", "8g", 0.152, 0.2554, 0.8346], ["O", "8g", 0.1518, 0.7602, 0.4129]], "relaxed_in": "r²SCAN", "starting_structure": "a guess, made by putting other elements into another crystal's structure, with its cell estimated from like compounds, by learned potentials and a fit to DFT's volumes"}, "values": {"electron_mass_mₑ": 2.5, "electron_masses_by_direction_mₑ": {"in the ab plane": 1.8, "along c": 9.6}, "electron_density_of_states_mass_mₑ": 3.0, "effective_density_of_conduction_states_at_300_K_per_cm3": 1.3e+20, "distance_to_the_next_conduction_band_of_its_spin_eV": 0.14, "hole_mass_mₑ": 17, "hole_masses_by_direction_mₑ": {"in the ab plane": 13, "along c": 36}, "hole_density_of_states_mass_mₑ": 12, "effective_density_of_valence_states_at_300_K_per_cm3": 1.1e+21, "distance_to_the_next_valence_band_of_its_spin_eV": 0.16}, "ground_state": {"method": "r²SCAN", "program": "dft", "energy_above_hull_meV_per_atom": 8, "magnetic_order": "antiferromagnetic"}, "notes_on_the_results": {"notes": ["The magnetic cell is twice as large as the crystal's primitive cell. That folds the bands, so the next band can be the same one, brought from another wavevector."], "on_the_method": {"known_error": "We have no test on magnets or on bands as narrow as its holes', whose masses depend strongly on the functional, and whose real carriers often hop as small polarons."}}, "run_times": {"this_property": ["r²SCAN single point with band energies, 5 runs (24 atoms, 128 k-points, spin-polarised): from 65 s (bands at 19 k-points) to 5.2 min (bands at 320 k-points) on 16 vCPUs (Intel Xeon), summing to 17 min.", "BoltzTraP2, band interpolation and Boltzmann transport (24 atoms, 20 bands, 279 irreducible k-points): 11 s on 4 vCPUs (AMD EPYC).", "Together these used 4.4 vCPU-hours."]}}